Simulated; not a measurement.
{"property": "local vibrational modes of a defect", "host": "4H-SiC", "formula": "SiC", "defect": "Cl on a site of C paired with P on a site of Si", "symbol": "Cl_C–P_Si", "charge": "0", "space_group_of_the_host": "P6_3mc", "series": ["Local modes of P on a site of Si paired with another defect, in 4H-SiC", "Local modes of Cl_C–P_Si in 4H-SiC, by charge", "Local modes of Cl_C–P_Si(0) across hosts"], "method": "Every value is calculated by DFT, and not measured, in the plane-wave PAW program VASP 6.6.1, and is in the meta-GGA r²SCAN unless it's under another method's name. The cell has 96 sites, on the lattice of r²SCAN in our DFT code, with one mean-value k-point, a cutoff of 500 eV and the PAW files C_GW_new, Cl_GW, P_GW and Si. Each run began with a rough one in PBEsol. The form and spin that it starts from were the lowest at this charge in HSE06, in a search of many sites, shapes and spins in our DFT code, on an earlier build, in which this charge is stable for some Fermi levels. That leaves out states whose carrier spreads into the host's bands. Such a search misses a lower form in about 4% of cases. r²SCAN relaxed that start, and moved the light atom (P#1) by ±0.02 Å along three axes. The other force constants began as the perfect supercell's in r²SCAN, with guessed springs for new bonds. Those that a local mode needs were then calculated, by further moves along it, until at least 95% of it lay along calculated moves. That analysis is by our own code. To compare methods, the screened hybrid HSE06 and the GGAs PBEsol and RPBE were each set to relax the defect in that cell, and to move it there along the highest of those modes, up to three (only the highest of a degenerate set), allowing for a small change in their shape. All keep that one lattice. Each method's own would change its values. There is no dispersion term, spin–orbit coupling, temperature or zero-point expansion of the lattice.", "lab_check": "For modes of heavier atoms, r²SCAN passed a check against 45 measured lines in semiconductors, with none in an oxide. It found no mode for one. Its harmonic values of the rest were 2.0% off on average and 9% at worst, and its changes between defects in one host were 8% off, with the right sign in 269 of the 270 that were over 3%. HSE06 was about 2% off, and PBEsol and RPBE 3 to 4% too low. Over both H and heavier atoms, 45 isotope shifts were 4.6% off. Most of the measured lines were read in abstracts, reviews and tables, and no mode in a gap of the host's bands was among them.", "known_error": "In 95 defects in oxides, nitrides and other crystals with wide gaps, a cell of about twice this size changed local modes by 0.5% on average and 2.6% at most, but for one that relaxed otherwise. A 2×2×2 k-mesh changed those of about 120 defects by 0.2% on average and 3% at most. Harder PAW files at 950 eV changed 115 defects' modes by 0.5% on average and 7% at most. Moving every atom changed three defects' by at most 0.2%. A mode near a band's edge can count as local in one cell and not in another, and one can be missed if it's weakly localised, above all in a gap, or if it lies mostly on a displaced neighbour. Under 1,000 cm⁻¹ HSE06's values, which come from its forces, are now and then rough. ", "definitions": "A local mode here lies outside the perfect crystal's phonon bands (over 1% above their top, or in a gap and 2.5% clear of them), and has at least 30% of its kinetic energy on the light atoms and their neighbours. The defect's other atoms may have modes of their own, which are given apart, and only where they were calculated and lie over 2% above the bands. The point group is that of the atoms within about 3 Å of the defect, to 0.05 Å. Modes that it makes degenerate are given as one, at their mean, since the cell's shape and its k-points can split them, and can lower the point group too. Wavenumbers are harmonic unless they're called anharmonic, and are for each element's commonest isotope. Whether a mode shows in infrared absorption or Raman scattering isn't calculated. A light atom's force constants and own wavenumbers are with every other atom held, along its three principal axes, and aren't lines of a spectrum. Its quartiles are those of the wavenumbers among which its kinetic energy along that axis is shared once all atoms move. Inside the host's bands these are rough, since they rest mostly on the perfect crystal's force constants, and are no sharp lines. A small v is a vacancy.", "structure_in_r²SCAN": {"shape": "One Cl lies on a 4-fold site of C, with 3 Si at 2.19 to 2.57 Å and 1 P at 2.74 Å. One P lies 0.82 Å from a 4-fold site of Si, with 3 C at 1.81 Å and 3 Si at 2.46 to 2.48 Å. Those two atoms are 2.74 Å apart. Of the host's other atoms, these have drawn together: Si–Si from 3.08 to 2.50 Å, Si–Si from 3.08 to 2.52 Å and Si–Si from 3.08 to 2.53 Å.", "point_group": "Cs", "atoms_Å": {"P#1": "0.000 0.000 0.000", "C#2": "0.003 1.800 0.179", "C#3": "-1.559 -0.904 0.173", "C#4": "1.562 -0.902 0.174", "Si#5": "0.002 1.750 -1.736", "Si#6": "-1.513 -0.883 -1.751", "Si#7": "1.518 -0.883 -1.749", "Si#8": "0.004 2.419 3.579", "Cl#9": "-0.001 -0.011 2.739", "C#10": "-1.594 2.667 2.693", "C#11": "1.600 2.672 2.692"}, "largest_force_left_eV/Å": 0.008}, "electrons_in_r²SCAN": {"net_spin_μB": 0, "least_gap_within_one_spin_at_the_k_point_eV": 1.18, "energies_of_other_net_spins_above_it_unrelaxed_eV": {"2 μB": 0.92}}, "top_of_the_host's_phonon_bands_in_r²SCAN": "956 cm⁻¹, from the force constants of a perfect cell of 160 sites. Those lack the long-range field of the longest longitudinal optical waves, which may lie higher, or in a gap. Without that field a gap among the optical bands can also close, and a mode in it then isn't listed.", "local_modes": [{"r²SCAN_wavenumber_cm⁻¹": 673, "degeneracy": 1, "lies": "in the gap between the host's phonon bands, from 627 to 740 cm⁻¹", "motion": "It's mostly a motion of other atoms, with under a tenth of its kinetic energy on P#1.", "shares_of_its_kinetic_energy": {"C#3": 0.61, "Si#6": 0.11, "C#4": 0.04, "P#1": 0.03}, "moves_for_a_longest_of_1": {"P#1": "0.13 0.05 -0.01", "C#3": "-0.41 -0.23 -0.88", "C#4": "-0.08 0.06 0.23", "Si#6": "0.04 0.02 0.28", "C#10": "-0.03 0.08 0.02"}, "changes_of_bonds_with_those_moves": {"P#1–C#3": 0.52, "P#1–C#4": -0.17, "P#1–Si#6": -0.14}, "isotopes_in_r²SCAN": [{"change": "¹³C in place of ¹²C at C#3", "wavenumber_cm⁻¹": 655, "shift_cm⁻¹": -17.5}], "by_method_cm⁻¹": {"r²SCAN": 673, "HSE06": 682, "PBEsol": 666, "RPBE": 668}, "methods'_range_as_%_of_their_mean": 2.4}, {"r²SCAN_wavenumber_cm⁻¹": 670, "degeneracy": 1, "lies": "in the gap between the host's phonon bands, from 627 to 740 cm⁻¹", "motion": "It's mostly a motion of other atoms, with under a tenth of its kinetic energy on P#1.", "shares_of_its_kinetic_energy": {"C#4": 0.39, "C#2": 0.17, "Si#7": 0.09, "Si#5": 0.05, "C#10": 0.05, "C#11": 0.03, "C#3": 0.03}, "moves_for_a_longest_of_1": {"P#1": "-0.08 -0.02 -0.04", "C#2": "-0.01 0.36 -0.57", "C#3": "-0.15 -0.07 -0.21", "C#4": "0.44 -0.26 -0.86", "Si#5": "-0.01 -0.05 0.24", "Si#6": "0.04 0.01 0.11", "Si#7": "-0.06 0.03 0.31", "Si#8": "-0.01 0.01 -0.05", "C#10": "0.17 -0.31 -0.05", "C#11": "-0.14 -0.23 -0.02"}, "changes_of_bonds_with_those_moves": {"P#1–C#2": 0.33, "P#1–C#4": 0.48, "P#1–Si#5": -0.21, "P#1–Si#6": -0.19, "P#1–Si#7": -0.25}, "isotopes_in_r²SCAN": [{"change": "¹³C in place of ¹²C at C#4", "wavenumber_cm⁻¹": 652, "shift_cm⁻¹": -17.4}], "by_method_cm⁻¹": {"r²SCAN": 670, "HSE06": 676, "PBEsol": 660, "RPBE": 662}, "methods'_range_as_%_of_their_mean": 2.4}, {"r²SCAN_wavenumber_cm⁻¹": 669, "degeneracy": 1, "lies": "in the gap between the host's phonon bands, from 627 to 740 cm⁻¹", "motion": "It's mostly a motion of other atoms, with under a tenth of its kinetic energy on P#1.", "shares_of_its_kinetic_energy": {"C#2": 0.24, "C#4": 0.24, "C#10": 0.1, "C#11": 0.07, "Si#5": 0.05, "Si#7": 0.04, "P#1": 0.04}, "moves_for_a_longest_of_1": {"P#1": "0.08 -0.22 0.00", "C#2": "0.01 0.46 -0.89", "C#3": "0.09 0.02 0.17", "C#4": "-0.41 0.22 0.88", "Si#5": "0.01 -0.02 0.30", "Si#7": "0.04 -0.02 -0.26", "Si#8": "0.00 0.02 -0.11", "C#10": "0.31 -0.55 -0.06", "C#11": "-0.28 -0.46 -0.05"}, "changes_of_bonds_with_those_moves": {"P#1–C#2": 0.59, "P#1–C#3": -0.11, "P#1–C#4": -0.56}, "by_method_cm⁻¹": {"r²SCAN": 669, "HSE06": 675, "PBEsol": 663, "RPBE": 664}, "methods'_range_as_%_of_their_mean": 1.8}], "light_atoms_in_r²SCAN": [{"atom": "P#1", "neighbours_Å": {"C#2": 1.809, "C#3": 1.81, "C#4": 1.812, "Si#5": 2.465, "Si#6": 2.477, "Si#7": 2.479}, "principal_axes": [{"axis": "-0.49 -0.87 0.00", "force_constant_eV/Å²": 31.7, "own_wavenumber_cm⁻¹": 528, "quartiles_cm⁻¹": [340, 420, 590]}, {"axis": "-0.87 0.49 0.00", "force_constant_eV/Å²": 31.4, "own_wavenumber_cm⁻¹": 525, "quartiles_cm⁻¹": [330, 420, 590]}, {"axis": "-0.01 0.00 1.00", "force_constant_eV/Å²": 17.2, "own_wavenumber_cm⁻¹": 388, "quartiles_cm⁻¹": [320, 370, 440]}]}], "bonds_by_method_Å": {"mean from P#1 to C#2, C#3 and C#4": {"r²SCAN": 1.81, "HSE06": 1.809, "PBEsol": 1.807, "RPBE": 1.812}}, "host_crystal": {"primitive_cell_Å": ["3.0779 0.0000 0.0000", "-1.5390 2.6655 0.0000", "0.0000 0.0000 10.0772"], "supercell_matrices": {"96 sites": [[4, 2, 0], [-2, 2, 0], [1, 2, 1]]}}, "run_times": ["r²SCAN relaxation, force constants and local modes, in VASP, in the small cell (96 atoms): 2,766 s on 16 vCPUs (Intel Xeon).", "HSE06 relaxation and displacements, in VASP, in the small cell (96 atoms): 1,277 s on 32 vCPUs (AMD EPYC).", "PBEsol relaxation and displacements, in VASP, in the small cell (96 atoms): 616 s on 16 vCPUs (AMD EPYC).", "RPBE relaxation and displacements, in VASP, in the small cell (96 atoms): 418 s on 16 vCPUs (AMD EPYC).", "r²SCAN single point at another spin, in VASP, in the small cell (96 atoms): 125 s on 16 vCPUs (Intel Xeon)."]}